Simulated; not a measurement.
{"material": "Pm-3m CsCl(110) on P31c Ge₃N₄(10-10)", "family": "junctions of semiconductors and insulators", "design": {"substrate": "Ge3N4", "film": "CsCl", "fit": 1}, "method": "One abrupt interface between two stoichiometric slabs in vacuum, at 0 K, with the film strained to the substrate. Indices are on the axes of each space group's standard setting. Each crystal was relaxed beforehand in r²SCAN+rVV10 in VASP. The learned potential PET-MAD ranked its faces and endings, and with D3 chose the arrangement, and but for magnetic metals and some other magnets set the film's thinning and inner displacements and each slab's far face, which DFT holds as they are. r²SCAN+rVV10 in our DFT code (PAW, 480 eV, dipole correction) relaxed up to 6 Å on each side of the interface, and the same atoms of each slab alone, for up to three pairs of endings. The values are those of the pair with the highest work of separation less the cost of its two cuts, which is the potential's less what the bare slabs gain in DFT. Band edges are those of the unstrained bulk crystals in HSE06, plus any spin–orbit shift from r²SCAN in VASP, lined up by the atoms' potentials in each slab's middle, and followed to the interface along any field there.", "check_against_measurements": {"summary": "The valence offsets were compared with published measurements on 103 pairs, whatever face was measured, and the conduction offsets on 40, many of them derived from measured gaps. They were 0.91 and 0.93 eV off (root mean square). Half of the valence offsets were within 0.38 eV, but 19 missed by over 1 eV, and the worst by 3.9 eV. Sorted afterwards, those with a face that is said to be made neutral by a partly filled plane, or with a warning of a field, did no better than predicting no change, and those with a gap of over 6 eV were about 1.2 eV off. The work and the dipole are unchecked. About a fifth of the library was added after this comparison: most of its magnets, ordered alloys and semimetals, every crystal of over 24 atoms, and those with Pr, Nd or a noble gas.", "properties": {"valence offset": {"bar": "missed, with a mean error in a change of 0.92 eV, against a bar of 0.35 and 1.76 for predicting no change", "least_change_taken_as_resolved": "0.95 eV"}, "conduction offset": {"bar": "missed, with a mean error in a change of 0.70 eV, against a bar of 0.35 and 1.42 for predicting no change", "least_change_taken_as_resolved": "0.95 eV"}}}, "warnings": ["Only those faces of Ge₃N₄ that have small cells were tried, so it may have one of lower energy.", "Nothing tests how far the two crystals would react in time, or whether this interface could be grown. Other faces, endings or oxygen contents can give very different values."], "caution": "Some of these results are doubtful; see the notes after them.", "substrate": {"formula": "Ge3N4", "space_group": "P31c", "lattice_lengths_A": [8.207, 8.207, 5.936], "face": "(10-10)", "cells_in_the_ending": 1, "outer_planes_before_relaxing": "Ge, GeN at 0.7 Å, N₄ at 1.3 Å, Ge at 1.8 Å (the cut goes through a plane of Ge₂, and leaves it partly filled, with Ge)", "on_the_relaxed_bare_face": "each element's outermost atom lies at a depth of 0.0 Å for Ge and 0.1 Å for N", "hse06_gap_eV": 3.82, "r2scan_rvv10_gap_without_spin_orbit_coupling_eV": 2.77, "spin_orbit_coupling_included": true, "bare_ionisation_energy_eV": 6.61, "bare_electron_affinity_eV": 2.78}, "film": {"formula": "CsCl", "space_group": "Pm-3m", "lattice_lengths_A": [4.092, 4.092, 4.092], "face": "(110)", "cells_in_the_ending": 1, "outer_planes_before_relaxing": "CsCl, CsCl at 2.9 Å", "on_the_relaxed_bare_face": "each element's outermost atom lies at a depth of 0.0 Å for Cs and 0.0 Å for Cl", "note": "The lattice lengths are the unstrained crystal's, and the bare levels the strained film's.", "hse06_gap_eV": 6.59, "r2scan_rvv10_gap_without_spin_orbit_coupling_eV": 5.82, "spin_orbit_coupling_included": true, "bare_ionisation_energy_eV": 6.52, "bare_electron_affinity_eV": -0.07}, "fit": "2 cells of CsCl(110) on 1 of Ge₃N₄(10-10), with [1-10] along [0001], in 48.7 Å² and 112 atoms; the film is strained by +2.6% and +0.3% in the plane and −1.0% along its normal", "values": {"valence_offset_eV": -1.6, "conduction_offset_eV": 1.16, "work_of_separation_J_per_m2": 1.01, "shortest_distance_across_A": 2.23, "interface_dipole_eV": -1.69, "alignment": "straddling (type I), with the lower conduction edge in Ge₃N₄ and the higher valence edge in Ge₃N₄"}, "standard_errors": {}, "definitions": {"valence_offset_eV": "The film's valence edge less the substrate's.", "conduction_offset_eV": "The film's conduction edge less the substrate's.", "work_of_separation_J_per_m2": "The energy to part the interface into two relaxed slabs, with the film still strained.", "shortest_distance_across_A": "The shortest distance between an atom of the substrate and one of the film.", "interface_dipole_eV": "How far joining raises the film's levels against the substrate's, from where a common vacuum level puts them."}, "search": ["the learned potential PET-MAD, with D3's dispersion, relaxed 32 placings, and has a work of separation of 1.03 J/m² for this one", "Ge₃N₄ ends, before relaxing and in one cell of its face, in Ge, GeN at 0.7 Å, N₄ at 1.3 Å, Ge at 1.8 Å (the cut goes through a plane of Ge₂, and leaves it partly filled, with Ge)", "CsCl ends, before relaxing and in one cell of its face, in CsCl, CsCl at 2.9 Å"], "other_endings": [], "bonding": "shortest distance across 2.23 Å (Cl–Ge, the film's atom first); contacts within 1.17 times their covalent radii and 0.7 Å of both atoms' shortest: Cl–Ge 2.1 per nm² at 2.23 Å, Cs–N 10.3 per nm² at 3.07–3.55 Å, Cs–Ge 4.1 per nm² at 3.48–3.64 Å", "structure": {"cell_A": [[5.936, 0.0, 0.0], [0.0, 8.207, 0.0], [0.0, 0.0, 53.76]], "symbols": "Ge Ge N N N N N Ge Ge Ge Ge N N N N N N Ge Ge Ge Ge N N N N N Ge Ge Ge Ge N N N N N Ge Ge Ge Ge N N N N N N Ge Ge Ge Ge N N N N N Ge Ge Ge Ge N N N N N Ge Ge Ge Ge N N N N N N Ge Ge Ge Ge N N N N N Ge Ge Cs Cl Cs Cl Cs Cl Cs Cl Cs Cl Cs Cl Cs Cl Cs Cl Cs Cl Cs Cl Cs Cl Cs Cl Cs Cl Cs Cl", "substrate_atoms": 84, "positions_from_the_learned_potential_A": [[5.86, 0.8, 6.86], [2.75, 2.47, 7.55], [1.71, 1.06, 7.01], [4.51, 1.73, 7.49], [2.25, 4.08, 7.21], [0.11, 7.28, 7.44], [3.15, 6.63, 7.83], [1.81, 7.74, 8.1], [4.75, 6.83, 8.66], [4.68, 1.7, 9.4], [2.81, 4.95, 8.68], [4.6, 5.16, 9.39], [3.07, 2.53, 9.5], [1.7, 0.0, 9.88], [4.73, 8.18, 9.91], [0.21, 2.6, 9.91], [1.56, 5.28, 10.05], [5.91, 4.37, 10.39], [1.73, 1.73, 10.46], [1.75, 6.82, 11.04], [4.73, 7.85, 11.68], [0.26, 6.89, 12.1], [3.23, 6.92, 12.12], [5.56, 4.1, 12.21], [1.62, 1.78, 12.29], [4.58, 1.23, 12.6], [5.93, 2.44, 12.89], [5.93, 5.53, 13.32], [2.97, 1.42, 13.48], [2.97, 6.54, 13.9], [1.62, 5.33, 14.19], [4.58, 5.88, 14.51], [2.6, 8.21, 14.58], [0.26, 2.81, 14.68], [3.23, 2.78, 14.7], [1.76, 3.77, 15.15], [4.73, 2.71, 15.76], [4.73, 5.83, 16.34], [2.97, 0.25, 16.37], [4.58, 1.1, 16.63], [3.23, 6.72, 16.94], [1.77, 4.1, 16.95], [4.73, 4.1, 16.95], [0.26, 6.72, 16.97], [1.62, 1.1, 17.27], [5.93, 0.25, 17.54], [1.76, 5.83, 17.56], [1.76, 2.71, 18.14], [4.73, 3.77, 18.75], [0.26, 2.78, 19.21], [3.23, 2.81, 19.22], [5.56, 0.0, 19.32], [1.62, 5.88, 19.39], [4.58, 5.33, 19.71], [5.93, 6.54, 20.0], [5.93, 1.42, 20.43], [2.97, 5.53, 20.59], [2.97, 2.44, 21.01], [1.62, 1.23, 21.3], [4.58, 1.78, 21.62], [2.6, 4.1, 21.69], [0.26, 6.92, 21.79], [3.23, 6.89, 21.81], [1.76, 7.85, 22.23], [4.72, 6.81, 22.86], [4.7, 1.74, 23.44], [2.94, 4.37, 23.52], [4.52, 5.28, 23.87], [3.18, 2.61, 24.0], [1.75, 8.18, 24.0], [4.66, 0.01, 24.0], [0.1, 2.53, 24.4], [1.63, 5.16, 24.52], [5.79, 4.92, 25.23], [1.74, 1.69, 24.55], [1.78, 6.84, 25.25], [4.73, 7.76, 25.76], [0.14, 6.64, 26.07], [3.08, 7.25, 26.48], [5.35, 4.04, 26.75], [1.56, 1.69, 26.41], [4.66, 1.04, 26.92], [5.73, 2.4, 26.31], [2.84, 0.74, 27.2], [5.39, 6.59, 46.9], [2.42, 0.44, 46.88], [2.43, 6.6, 44.04], [5.39, 0.44, 44.06], [5.39, 6.59, 41.16], [2.43, 0.44, 41.16], [2.43, 6.59, 38.3], [5.39, 0.44, 38.3], [5.39, 6.59, 35.43], [2.43, 0.44, 35.43], [2.42, 6.57, 32.48], [5.39, 0.43, 32.46], [5.33, 6.21, 28.99], [2.43, 0.54, 29.39], [5.39, 2.49, 46.9], [2.42, 4.54, 46.88], [2.43, 2.49, 44.04], [5.39, 4.54, 44.06], [5.39, 2.49, 41.16], [2.43, 4.54, 41.16], [2.43, 2.49, 38.3], [5.39, 4.54, 38.3], [5.39, 2.49, 35.43], [2.43, 4.54, 35.43], [2.42, 2.5, 32.63], [5.38, 4.54, 32.63], [5.39, 2.6, 29.79], [2.39, 4.45, 29.88]], "relaxed_positions_A": [[5.86, 0.8, 6.86], [2.75, 2.47, 7.55], [1.71, 1.06, 7.01], [4.51, 1.73, 7.49], [2.25, 4.08, 7.21], [0.11, 7.28, 7.44], [3.15, 6.63, 7.83], [1.81, 7.74, 8.1], [4.75, 6.83, 8.66], [4.68, 1.7, 9.4], [2.81, 4.95, 8.68], [4.6, 5.16, 9.39], [3.07, 2.53, 9.5], [1.7, 0.0, 9.88], [4.73, 8.18, 9.91], [0.21, 2.6, 9.91], [1.56, 5.28, 10.05], [5.91, 4.37, 10.39], [1.73, 1.73, 10.46], [1.75, 6.82, 11.04], [4.73, 7.85, 11.68], [0.26, 6.89, 12.1], [3.23, 6.92, 12.12], [5.56, 4.1, 12.21], [1.62, 1.78, 12.29], [4.58, 1.23, 12.6], [5.93, 2.44, 12.89], [5.93, 5.53, 13.32], [2.97, 1.42, 13.48], [2.97, 6.54, 13.9], [1.62, 5.33, 14.19], [4.58, 5.88, 14.51], [2.6, 8.21, 14.58], [0.26, 2.81, 14.68], [3.23, 2.78, 14.7], [1.76, 3.77, 15.15], [4.73, 2.71, 15.76], [4.73, 5.83, 16.34], [2.97, 0.25, 16.37], [4.58, 1.1, 16.63], [3.23, 6.72, 16.94], [1.77, 4.1, 16.95], [4.73, 4.1, 16.95], [0.26, 6.72, 16.97], [1.62, 1.1, 17.27], [5.93, 0.25, 17.54], [1.76, 5.83, 17.56], [1.76, 2.71, 18.14], [4.73, 3.77, 18.75], [0.26, 2.78, 19.21], [3.23, 2.81, 19.22], [5.56, 0.0, 19.32], [1.62, 5.88, 19.39], [4.58, 5.33, 19.71], [5.93, 6.54, 20.0], [5.93, 1.42, 20.43], [2.97, 5.53, 20.59], [2.97, 2.44, 21.01], [1.62, 1.23, 21.3], [4.58, 1.78, 21.62], [2.6, 4.1, 21.69], [0.26, 6.92, 21.79], [3.23, 6.89, 21.81], [1.76, 7.85, 22.23], [4.72, 6.81, 22.87], [4.7, 1.74, 23.45], [2.93, 4.37, 23.52], [4.51, 5.29, 23.89], [3.18, 2.61, 24.0], [1.77, 8.18, 24.0], [4.68, 0.02, 24.01], [0.1, 2.53, 24.41], [1.62, 5.17, 24.52], [5.79, 4.92, 25.23], [1.74, 1.69, 24.56], [1.78, 6.83, 25.26], [4.74, 7.76, 25.78], [0.15, 6.64, 26.08], [3.08, 7.25, 26.48], [5.34, 4.05, 26.76], [1.55, 1.68, 26.42], [4.65, 1.04, 26.92], [5.72, 2.41, 26.33], [2.84, 0.74, 27.21], [5.39, 6.58, 46.87], [2.41, 0.43, 46.85], [2.43, 6.59, 44.01], [5.39, 0.42, 44.03], [5.39, 6.58, 41.13], [2.42, 0.43, 41.13], [2.42, 6.58, 38.26], [5.39, 0.43, 38.26], [5.39, 6.58, 35.4], [2.42, 0.43, 35.4], [2.42, 6.55, 32.48], [5.4, 0.41, 32.41], [5.33, 6.22, 29.02], [2.43, 0.53, 29.39], [5.39, 2.48, 46.87], [2.41, 4.53, 46.85], [2.43, 2.48, 44.01], [5.39, 4.53, 44.03], [5.39, 2.48, 41.13], [2.42, 4.53, 41.13], [2.42, 2.48, 38.26], [5.39, 4.53, 38.26], [5.39, 2.48, 35.4], [2.42, 4.53, 35.4], [2.42, 2.5, 32.63], [5.38, 4.53, 32.61], [5.39, 2.61, 29.79], [2.4, 4.43, 29.86]], "largest_force_eV_per_A": 0.045}, "notes_on_the_results": {"warnings": ["Alone, the slab of Ge₃N₄ has states deep in its gap, as a face that isn't fully reconstructed does. Its bare levels, the dipole and the work may therefore be far from a real surface's, and so may the line-up where the crystals hardly bond."]}, "run_times": ["structure search with the learned potential PET-MAD and D3 (112 atoms): 386 s on 16 vCPUs (AMD EPYC).", "r²SCAN+rVV10 potentials and edges of a bulk crystal in our DFT code, 2 runs (2 to 28 atoms): 5 to 26 s each on 16 vCPUs (AMD EPYC).", "HSE06 band edges of a bulk crystal in our DFT code (28 atoms): 16 s on 60 vCPUs (AMD EPYC).", "HSE06 band edges of a bulk crystal in our DFT code (2 atoms): 5 s on 16 vCPUs (AMD EPYC).", "r²SCAN+rVV10 relaxation of a slab in our DFT code, 3 runs (28 to 112 atoms): 22 to 181 s each on 16 vCPUs (Intel Xeon).", "r²SCAN+rVV10 single point of a slab in our DFT code, 3 runs (28 to 112 atoms): 29 to 170 s each on 16 vCPUs (Intel Xeon)."]}